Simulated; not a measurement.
{"formula": "La3O2N", "space_group": "Fddd", "property": "orbital make-up of the electronic states", "method": {"name": "r²SCAN, with Löwdin's projections of the states", "program": "our DFT code", "known_error": "In our tests on 61 crystals, our DFT code and VASP agreed within 0.05 eV on a centre and 1 point on a share nine times in ten, but another choice of orbitals often changes a share by 10 to 60% of itself, and typically moves a centre by 0.1 eV, or by 0.3 for an early metal's d and 0.7 for a metal's p."}, "notes": ["Our DFT code projects the states on free atoms' orbitals, made orthogonal by Löwdin's method, and our own script averages over energy, so counts and shares are approximate.", "A shell's centre is the mean energy of the middle 80% of its filled states, over all its element's atoms, and its marks are the means around their 10% and 90% points. Its count includes its share of the bonds, so a formally empty shell has one too.", "What a shell has below the lowest energy that is counted, as in the 2s bands of N, O and F, is left out, so its count can be short.", "Energies are from the Fermi level, and states are counted down to −12 eV. A shell may have gaps between its marks, so its centre is a mean and needn't be a level. Weight in a distant band can pull a mark far out, and the centre too.", "Densities of states are of both spins, and are converged to about 5%, except beside narrow peaks and in dips. Those at the Fermi level are averaged over about 0.1 eV, so beside a steep edge they take in its tail.", "The rest of the states lies in shells that aren't named, such as most elements' outer s, or in no orbital, as between the atoms. Most metals' empty p shells aren't projected on, so their neighbours' counts and shares take in part of that weight.", "The d shell of La is wide enough to take in part of the neighbours' states, so its weight in the filled states and at the Fermi level can be too high.", "The f shell of La is empty in the free atom, so its count is mixed in from other states, and its weight in the filled states and at the Fermi level depends much on the projection."], "caution": "The crystal's structure or ground state is in some doubt; see the notes after the results.", "structure": {"origin_choice": 2, "cell": {"a": 7.339, "b": 10.393, "c": 22.061}, "sites": [["La", "16e", 0.3713, 0.125, 0.125], ["La", "32h", 0.1232, 0.3728, 0.2091], ["O", "16g", 0.125, 0.125, 0.3735], ["O", "16g", 0.125, 0.125, 0.5401], ["N", "16g", 0.125, 0.125, 0.0419]], "relaxed_in": "r²SCAN", "starting_structure": "a guess, made by putting other elements into another crystal's structure, and relaxing or resizing it with learned potentials"}, "values": {"filled_shells": {"La 5d": {"electrons_per_atom": 1.6, "centre_eV": -3.11, "lower_mark_eV": -5.6, "upper_mark_eV": -0.3}, "La 4f": {"electrons_per_atom": 0.2, "centre_eV": -2.99, "lower_mark_eV": -5.3, "upper_mark_eV": -0.2}, "O 2p": {"electrons_per_atom": 4.8, "centre_eV": -5.11, "lower_mark_eV": -5.7, "upper_mark_eV": -4.2}, "N 2p": {"electrons_per_atom": 3.9, "centre_eV": -3.06, "lower_mark_eV": -3.9, "upper_mark_eV": -2.8}}, "states_at_the_fermi_level_per_eV_per_atom": 0.34, "mean_states_per_eV_per_atom_in_ranges_from_the_fermi_level": {"−1.5 to 0 eV": 0.21, "−0.3 to 0 eV": 0.3, "0 to 0.3 eV": 0.4, "0 to 1.5 eV": 0.48}, "shares_at_the_fermi_level_percent": {"La 5d": 75, "La 4f": 17, "O 2p": 4, "N 2p": 3, "the rest": 2}, "states_at_the_fermi_level_per_eV_per_atom_of_its_element": {"La 5d": 0.5, "La 4f": 0.11, "O 2p": 0.038, "N 2p": 0.051}}, "ground_state": {"method": "r²SCAN", "program": "our DFT code", "energy_above_hull_meV_per_atom": 0, "magnetic_order": "none"}, "notes_on_the_results": {"notes": ["Within 1.5 eV of the Fermi level the density of states, per eV and atom and averaged over about 0.1 eV, is highest (0.61) at the upper end of that range. Within 1.5 eV of the Fermi level it is lowest (0.093) at the lower end of that range.", "The remaining notes are on the crystal's structure and ground state.", "Learned potentials relaxed some other structures of this formula and put them higher, and DFT didn't calculate them, so one may still be lower."]}, "run_times": {"this_property": ["Our DFT code, r²SCAN single point with density of states (24 atoms, 6×6×6 k-mesh, 12×12×12 k-mesh for the density of states): 2.5 min on 16 vCPUs (AMD EPYC)."]}}